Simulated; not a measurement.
{"formula": "Y2Rh3Zn", "space_group": "R-3m", "property": "Bader charges", "method": {"name": "r²SCAN, with Bader's analysis of the density", "program": "our DFT code", "known_error": "In our tests on over 100 crystals, our DFT code's and VASP's mean charges of an element differed by 0.01 e in the median, and by about 0.3 e at most, in perchlorates, where our DFT code's match a calculation with all the electrons."}, "notes": ["A Bader charge is not an oxidation state: in a salt it's usually smaller, and in an alloy it also counts how the atoms share the space.", "Our own script averages the atoms' charges, and gives any maximum of the density on a bond between two like atoms of a non-metal or metalloid to those atoms.", "Electrons between the atoms, as in an electride, count as an atom's unless the density has a maximum there."], "structure": {"cell": {"a": 5.532, "c": 11.954}, "sites": [["Y", "6c", 0, 0, 0.3698], ["Rh", "9d", 0.5, 0, 0.5], ["Zn", "3a", 0, 0, 0]], "relaxed_in": "r²SCAN", "starting_structure": "a guess, made by putting other elements into another crystal's structure, and relaxing or resizing it with learned potentials"}, "values": {"mean_charges_e": {"Y": 1.59, "Rh": -1.07, "Zn": 0.03}, "mean_basin_volumes_Å3": {"Y": 15.0, "Rh": 20.7, "Zn": 13.5}}, "ground_state": {"method": "r²SCAN", "program": "our DFT code", "energy_above_hull_meV_per_atom": 0, "magnetic_order": "none"}, "run_times": {"this_property": ["Our DFT code, r²SCAN single point with Bader charges (6 atoms, 10×10×10 k-mesh): 19 s on 4 vCPUs (AMD EPYC)."]}}